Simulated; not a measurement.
{"property": "ideal shear strength", "host": "BP", "host_structure": "zinc-blende", "load": "shear on (1 1 1) along [1 -1 0]", "series": ["Ideal strengths of zinc-blende BP", "The ideal strength of zinc-blende crystals in shear on (1 1 1) along [1 -1 0]"], "definition": "The crystal's (1 1 1) planes, whose normal is z, are sheared evenly towards [1 -1 0], which is x, with its atoms and the other five stresses relaxed. The ideal strength is the first peak of the true stress against the engineering strain, along a path that keeps the cell's periodicity and the symmetry that the load leaves. It is an upper bound for a crystal with no defects, and real ones usually fail far below it.", "method": "r²SCAN, PBEsol and RPBE each relaxed the crystal and followed its own path, in VASP 6.6.1 (a patched build), in a cell of 2 atoms with 10,648 k-points and Gaussian smearing of 0.1 eV. All values are from plane waves to 600 eV and the PAW datasets B_GW and P_h. Stresses were corrected for the basis's Pulay stress. An optimiser of ours relaxed whatever the load's symmetry leaves free, until what was left should change the stress by about 1% or 0.02 GPa, though a point, even the peak, can be some 6% high where the crystal is about to give way. The highest point was then nudged, within that symmetry, and relaxed again more tightly. A fall of under 2% or 0.03 GPa isn't counted as a peak. The peak is the highest calculated point, so its strain can be off by half a step, and its stress can be about 2% low. HSE06 is a single point at r²SCAN's peak, on 216 k-points. Its stress is the slope of its energy along that path, with r²SCAN's change to the finer mesh added, so it only estimates its own peak. The runs had no spin, and at the highest stress a start from parallel moments found no lower state. r²SCAN's path was tested near its highest stress, and further back if it was unstable there. The test took the phonons by finite displacements (Phonopy), at the 16 wavevectors of a supercell of 32 atoms with 108 k-points, and long waves in every direction from the elastic constants under that stress. It misses instabilities at other wavevectors, and any that has healed by that strain. Wavevectors are in the conventional cell's reciprocal vectors. Gaps are those on the k-mesh. There is no spin–orbit coupling, zero-point motion or temperature.", "known_errors": "On the cases calculated so far, the main method missed its check against published measurements, most of them taken from abstracts or at second hand: a crystal's lowest limit in shear differed from the stress at an indenter's first pop-in by 38% (1.9 GPa) at the median of 22 crystals, and was the higher in 12, and the order was right in 83% of the pairs whose measurements differ by over 30%. In a sample of cases, a finer k-mesh with less smearing moved most peaks by under 1%, but several metals' by up to 7%. Where a curve pauses, the mesh can also decide whether that pause counts as the first peak, and so change the value severalfold. Single points in a second code, our DFT code, on the same structures gave most peak stresses within 2%, and all over 1 GPa within 6%. Where PBEsol's peak was estimated in the same way as HSE06's, as a test, it missed that functional's own by 1% at the median, but by over 10% in a few cases.", "peak_stress_GPa": {"r2SCAN": 30.5, "PBEsol": 26.8, "RPBE": 27.3, "HSE06": 32.5}, "agreement": "The methods span 5.7 GPa, or 19% of their mean size.", "strain_at_the_peak_percent": {"r2SCAN": 31.5, "PBEsol": 35.0, "RPBE": 31.5}, "how_the_path_ends": {"r2SCAN, PBEsol and RPBE": "The stress passes through a smooth peak."}, "earlier_instability": "In r²SCAN no tested phonon or long wave is clearly unstable at a strain of 28.0%, where the stress is 97% of its highest.", "peak_stress_over_modulus_under_this_load_r2SCAN": 0.192, "unstrained_crystal": {"space_group": "F-43m (216)", "conventional_cell_to_which_the_indices_refer": {"r2SCAN": {"a_ang": 4.535}, "PBEsol": {"a_ang": 4.521}, "RPBE": {"a_ang": 4.572}}, "modulus_under_this_load_from_the_elastic_constants_r2SCAN_GPa": 159, "the_same_from_a_parabola_through_the_path's_first_three_points_r2SCAN_GPa": 159, "structure_r2SCAN": {"cell_ang": [[-1.603, -0.926, 2.618], [1.603, -0.926, 2.618], [0.0, 1.851, 2.618]], "atoms_ang": ["B 0.000 0.000 0.000", "P 0.000 0.000 1.964"]}}, "path_r2SCAN": {"columns": ["strain_percent", "stress_GPa", "energy_meV_per_atom", "volume_change_percent", "strain_along_z_percent", "the_B–P_bond_that_stretches_most_ang", "gap_eV"], "rows": ["0.0 | 0.0 | 0.0 | 0.0 | 0.0 | 1.964 | 1.41", "1.4 | 2.22 | 1.1 | 0.0 | 0.0 | 1.964 | 1.25", "3.5 | 5.53 | 7.1 | 0.0 | 0.1 | 1.965 | 1.0", "7.0 | 10.9 | 28.1 | 0.0 | 0.2 | 1.97 | 0.56", "10.5 | 16.0 | 62.6 | 0.1 | 0.4 | 1.977 | 0.09", "14.0 | 20.4 | 109.5 | 0.1 | 0.7 | 1.988 | 0.0", "17.5 | 23.7 | 166.6 | 0.0 | 0.9 | 2.002 | 0.0", "21.0 | 26.4 | 231.8 | -0.1 | 1.1 | 2.019 | 0.0", "24.5 | 28.4 | 303.3 | -0.3 | 1.4 | 2.038 | 0.0", "28.0 | 29.6 | 379.4 | -0.7 | 1.4 | 2.06 | 0.0", "31.5 | 30.5 | 456.5 | -0.9 | 1.6 | 2.095 | 0.0", "35.0 | 30.3 | 534.7 | -1.0 | 1.8 | 2.138 | 0.0", "38.5 | 26.1 | 603.9 | 0.2 | 3.2 | 2.256 | 0.0"]}, "tests_of_stability_r2SCAN": {"columns": ["strain_percent", "lowest_phonon", "stiffness_of_the_softest_long_wave_GPa"], "rows": ["28.0 | 6.61 THz at q = (0, 0.5, 0.5) | 16.6"]}, "path_PBEsol_strain_percent_and_stress_GPa": "0.0 0.0; 1.4 2.06; 3.5 5.13; 7.0 10.1; 10.5 14.7; 14.0 18.3; 17.5 21.2; 21.0 23.3; 24.5 24.9; 28.0 25.9; 31.5 26.6; 35.0 26.8; 38.5 25.9", "path_RPBE_strain_percent_and_stress_GPa": "0.0 0.0; 1.4 2.03; 3.5 5.05; 7.0 9.95; 10.5 14.6; 14.0 18.5; 17.5 21.5; 21.0 23.9; 24.5 25.6; 28.0 26.6; 31.5 27.3; 35.0 27.0; 38.5 23.7", "at_the_highest_stress_r2SCAN": {"space_group": "P1 (1)", "stresses_xx_yy_zz_yz_xz_xy_GPa_tension_positive": [-0.01, 0.03, -0.01, 0.02, 30.5, 0.02], "bonds_in_the_cell_with_their_lengths_unstrained_and_here_ang": ["1 B–P: 1.96 to 2.09", "1 B–P: 1.96 to 2.04", "1 B–P: 1.96 to 1.95", "1 B–P: 1.96 to 1.90"], "structure": {"cell_ang": [[-0.769, -1.17, 2.66], [2.344, -1.17, 2.66], [0.898, 1.621, 2.66]], "atoms_ang": ["B -0.042 0.003 0.015", "P 0.661 -0.183 1.980"]}}, "gaps_there_on_HSE06's_mesh_eV": {"HSE06": 0.0, "r2SCAN": 0.0}, "run_times": ["r²SCAN relaxation of the crystal, in VASP (2 atoms): 64 s on 16 vCPUs (AMD EPYC).", "r²SCAN relaxations along the path, in VASP, 3 runs (2 atoms): 1,004 to 1,387 s each on 16 vCPUs (AMD EPYC).", "r²SCAN single point at the peak, and a trial of moments, in VASP (2 atoms): 984 s on 16 vCPUs (AMD EPYC).", "HSE06 single point at the peak, in VASP (2 atoms): 74 s on 32 vCPUs (AMD EPYC).", "r²SCAN single point at the peak, in VASP (2 atoms): 13 s on 16 vCPUs (Intel Xeon).", "r²SCAN phonons and stiffness of the unstrained crystal, in VASP (32 atoms): 982 s on 32 vCPUs (Intel Xeon).", "r²SCAN phonons and stiffness of the strained crystal, in VASP (32 atoms): 3,223 s on 32 vCPUs (AMD EPYC).", "PBEsol relaxation of the crystal, in VASP (2 atoms): 12 s on 16 vCPUs (AMD EPYC).", "PBEsol relaxations along the path, in VASP, 2 runs (2 atoms): 602 to 1,233 s each on 16 vCPUs (AMD EPYC).", "RPBE relaxation of the crystal, in VASP (2 atoms): 17 s on 16 vCPUs (AMD EPYC).", "RPBE relaxations along the path, in VASP, 2 runs (2 atoms): 824 to 1,230 s each on 16 vCPUs (AMD EPYC)."]}